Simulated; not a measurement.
{"material": "P4₂/mnm IrO₂(110) on Fm-3m Na₂Se(111)", "family": "metals on semiconductors and insulators", "design": {"substrate": "Na2Se", "film": "IrO2", "fit": 1}, "method": "Our DFT code. r²SCAN+rVV10 with PAW at 480 eV and a dipole correction, on two stoichiometric slabs that meet at one interface, in vacuum. A metal's slab is about 12 Å thick, and another's about 18 to 22 Å, or less in the densest crystals. The learned potential PET-MAD, with D3, thins the strained film, relaxes each slab's far face, and searches the placings of a few stored endings. It moves a magnetic metal, and some other magnets, only as a whole, and those thin as a usual metal does. For up to three pairs of endings, DFT then relaxes up to 6 Å on each side of the interface, with the rest of the film rigid, and the same atoms of each slab alone. The values are those of the pair with the highest work of separation less the cost of its two cuts, which is the potential's less what the bare slabs gain in DFT. Band edges are the unstrained bulk crystals' in HSE06, plus spin–orbit shifts from r²SCAN in VASP where an element is as heavy as Cu (in a magnet, only with Se, Br, Te or I). They are lined up by the atoms' potentials in each slab's middle, and followed to the interface along any field there. Where a metal's carriers enter r²SCAN's own bands, they are read just behind the relaxed atoms. The crystals were relaxed once beforehand in VASP's r²SCAN+rVV10, and PET-MAD ranked their faces.", "check_against_measurements": {"summary": "The barriers were compared with published measurements on 249 pairs, whatever face was measured and with a pair's two barriers related by its measured gap, and were 0.45 eV off for electrons and 0.53 for holes (root mean square), with the largest misses on wide gaps. Their differences between two substrates under one metal beat predicting none, though for electrons only narrowly without the gaps of over 5 eV, but those between two metals on one substrate didn't: they were 0.44 eV off against 0.38, though 70% of those measured at 0.2 eV or more had the right sign. The works were compared with those of 62 pairs, mostly from liquid drops on ceramics or glass and then raised by 28% (the median by which the solid metals' calculated surface energies exceed their liquids' measured surface tensions), and were 0.76 J/m² too high on average, most of all on nitrides, SiC and diamond, and their differences were worse than predicting none (1.04 against 0.54 J/m²). The dipole is unchecked. Where two metals' barriers were calculated to differ by 0.65 eV or more, the measured difference was typically a third of that, so a ranking of metals is the calculation's, and may not hold in real contacts. The 25 electron barriers that were calculated at 0.6 eV or less, with 1.5 eV or more for holes, were 0.5 eV too low on average. About a fifth of the library was added after this comparison: most of its magnets, ordered alloys and semimetals, every crystal of over 24 atoms, and those with Pr, Nd or a noble gas. Eleven electron barriers with those metals, seven of them Cr's, were then 0.77 eV off, or 0.43 without Cr on BN, which was 2.2 eV too low. Three more were stopped unfinished.", "properties": {"electron barrier": {"bar": "missed, with an error in a change of substrate of 0.63 eV, against a bar of 0.40 and 1.31 for predicting no change", "least_change_taken_as_resolved": "0.65 eV"}, "hole barrier": {"bar": "missed, with an error in a change of substrate of 0.80 eV, against a bar of 0.40 and 1.71 for predicting no change", "least_change_taken_as_resolved": "0.8 eV"}}, "failed": {"a barrier's change between two metals on one substrate": "an error of 0.44 eV, against a bar of 0.40 and 0.38 for predicting no change", "work of separation": "an error in a change of 1.04 J/m², against a bar of 0.45 and 0.54 for predicting no change"}}, "known_limit": "Against measurements of liquid metals on crystals with a gap, this method's works of separation did worse than predicting no change. They are those of ideal, clean faces, and can be many times the measured ones, above all on diamond, SiC and nitrides. Our DFT code often warns that a k-mesh, which is shifted off Γ, lacks the crystal's symmetry. For 107 bulk crystals with that warning, the HSE06 gaps were within 0.1 eV of VASP's. Its effect on the slabs is untested.", "no_result": "In the learned potential PET-MAD the two crystals' atoms mix at once, so the search found no abrupt interface.", "run_times": ["r²SCAN+rVV10 potentials and edges of a bulk crystal in our DFT code (3 atoms): 4 s on 16 vCPUs (AMD EPYC).", "HSE06 band edges of a bulk crystal in our DFT code (3 atoms): 5 s on 16 vCPUs (AMD EPYC)."]}